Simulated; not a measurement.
{"reaction": "Mo(cyclo[CH2CHCHCHCHCHCH])(CO)2 + Si(OH)3(Si(OH)3) → Mo(cyclo[CH2CHCHCHCHCHCH])(Si(OH)3)2(CO)2", "site": "Si(OH)3(Si(OH)3) stands for an oxygen vacancy, which is an Si–Si bond. The surface is silica.", "fragment": "Mo(cyclo[CH2CHCHCHCHCHCH])(CO)2 is a fragment of the precursor Mo(cyclo[CH2CHCHCHCHCHCH])(CO)3, and the cost of making it is left out.", "what": "Oxidative addition. It breaks Si–Si, and makes Mo–Si and Mo–Si.", "about": "In area-selective deposition, unwanted growth often starts at a few sites or flaws of the surface that should stay bare. This is one first reaction at such a site, of a precursor, a fragment of one, an inhibitor, a co-reactant or a by-product. The second reactant is a small molecule that stands for one site of a surface, and its other groups only cap the bonds that would go on into the solid. It's free in the gas, so it lacks the solid's stiffness, crowding and neighbouring sites, and a cap that bends round and binds can set a value or a trend. Each molecule is taken as a monomer, though some dimerise, as many of Al's do. The entropies and rates are those of two free molecules, so they don't give a chance of sticking to a surface. The reaction was listed by rule, so the same pair may react faster in another way, and its molecules may never have been made. A complex may be held by a cap, and needn't be the lowest. Formulas show which atoms were joined at the start, and no multiple bonds.", "method": {"program": "PySCF 2.15.1, in Gaussian basis sets with density fitting. Elements beyond Kr have scalar-relativistic core potentials, and lighter ones no relativity.", "search": "The learned potential OrbMol-v2 searched each molecule's shapes, conformers and spins. It sought the path from random guesses with the bonds half made, and by drawing the free molecules together, and followed each saddle down on both sides. Isomers of one complex are taken to interconvert freely.", "structures": "The lowest few forms of each molecule and the lowest path's saddles were relaxed in ωB97X-D3(BJ), in def2-TZVP with def2-SVP on C and H. So were that path's intermediates, and the reactants' complex and the deepest one where the potential binds them by over 34 kJ/mol, in one whole spin. That functional also gave the harmonic vibrations (by finite differences), the dipoles, the Mayer bond orders and the Hirshfeld charges, whose free atoms are spherical, spin-restricted Hartree–Fock ones.", "energies": "Single points on those structures in def2-TZVPD, with no counterpoise correction. ωB97M-V is the main method, and each molecule has the spin that is lowest in it. Open shells are unrestricted, and so is a singlet saddle, pair's complex or molecule with a partly filled d shell, where ωB97X-D3(BJ) finds that lower. Those states were tested for stability only in that functional, from which the others start. The d⁰ molecules of Cr, Ru and Os were tested too, unless a doubt says otherwise, but are taken as open shells only where all four functionals prefer that by 8 kJ/mol or more, since exact exchange favours it. Other singlet molecules are restricted and untested. r²SCAN has no exact exchange, and usually puts barriers too low. Spin–orbit coupling is left out, but for the levels of free O, OH and halogen atoms, which are from separate first-order PBE0 runs in our DFT code.", "thermal_terms": "Ideal gases at 1 bar, of rigid rotors with unscaled harmonic vibrations, each in one conformer. The entropy of modes under about 100 cm⁻¹ is damped by Grimme's formula. All the methods share these terms.", "rates": "Transition-state theory from the free reactants over each saddle, with Eckart's tunnelling. That is in series with their meeting, as hard spheres 5 Å across, and with the products' parting, by detailed balance with such a meeting (or for a single product, with its falling apart at kT/h). They're forward rates, in the limit of high pressure, with any complex in a steady state. An error of 10 kJ/mol changes one eightfold at 300 °C. The shared entropies' error can be tenfold too, and isn't in the spread."}, "known_errors": ["Against measurements on small molecules, ωB97M-V missed three of our five marks. Its reaction enthalpies are off by 7 kJ/mol on average (8%) in 27 cases with no transition metal, which passed, and by 20 (24%) in 14 with one, which missed. Its 16 rates of abstraction are off threefold on average, which passed. Its 12 other rates are off twentyfold, and their changes between like cases by 106%, which missed. The worst are its only two of transition metals: Ti(NMe2)4 with NH3 is ten million times too slow, for no known reason, and Fe(CO)4 with H2, which changes spin, 20,000 times too fast. Its 20 activation energies are off by 7 kJ/mol (42%), which missed. In that order CCSD(T), which lacks that Ti case, is off by 6%, 16%, elevenfold, eightfold and 21%. Four more cases have no calculated rate. Nearly all the rates are of silanes and germanes, and none is of Mo, W, Ru, Rh or Ir, nor of an exchange between centres, a silylation, an addition to an oxo or a transfer of O.", "In 47 random cases with a rate, most of them small, a separate search from other random starts gave one over ten times higher in 1 (2%), by 300,000 times, and over ten times lower in 2.", "DFT refines only the potential's lowest saddle for a stage, unless that fails. ", "No site's model was checked against a measurement on a surface. So a small difference between two sites may be chance."], "molecules": {"Mo(cyclo[CH2CHCHCHCHCHCH])(CO)2": {"spin": "singlet", "charges_e": ["Mo +0.37"], "dipole_D": 3.88, "symmetry_number": 1}, "Si(OH)3(Si(OH)3)": {"spin": "singlet", "reacting_bonds": ["Si–Si 2.32 Å, order 0.88"], "charges_e": ["Si +0.42"], "dipole_D": 0.12, "symmetry_number": 2}, "Mo(cyclo[CH2CHCHCHCHCHCH])(Si(OH)3)2(CO)2": {"spin": "singlet", "reacting_bonds": ["Mo–Si 2.51 Å, order 0.75", "Mo–Si 2.52 Å, order 0.74"], "charges_e": ["Mo +0.23"], "dipole_D": 4.31, "symmetry_number": 1}}, "the_parted_bond_in_the_product": "Si–Si 2.95 Å, order 0.16", "reaction_enthalpy_at_298_K_kJ_mol": {"ωB97M-V": -171.8, "PW6B95-D3(BJ)": -160.9, "PBE0-D3(BJ)": -162.2, "r²SCAN-D4": -154.4, "range": "17.4 kJ/mol, 11% of their mean size", "signs": "agree"}, "of_which_zero_point_kJ_mol": 13.3, "reaction_entropy_at_298_K_J_mol_K": -229.5, "ωB97M-V_reaction_free_energy_at_1_bar_kJ_mol": {"100 °C": -86.1, "200 °C": -63.1, "300 °C": -40.3, "400 °C": -17.6}, "paths": [{"whole_spin": "singlet", "tries": 334, "path": "The lowest found. A lower one may exist.", "stages": [{"saddle_between": "the reactants' complex and the product, by descents in DFT", "imaginary_mode_cm-1": "158i", "enthalpy_over_the_free_reactants_at_298_K_kJ_mol": {"signs": "agree"}, "of_which_zero_point_kJ_mol": 11.1, "entropy_at_298_K_J_mol_K": -237.7, "parting": ["Si–Si 2.39 Å, order 0.69"], "forming": ["Mo–Si 2.97 Å, order 0.21", "Mo–Si 2.90 Å, order 0.34"], "other_bonds_between_the_two": ["Mo–O 2.57 Å, order 0.20"], "charge_on_the_first_reactants_atoms_e": 0.06, "structure_Å": "Mo 0.00 0.00 0.00; C -0.89 0.58 2.06; H -1.29 1.56 2.35; C -1.83 -0.26 1.42; H -2.84 0.14 1.32; C -1.61 -1.58 0.87; H -2.41 -1.93 0.21; C -0.47 -2.34 0.91; H -0.46 -3.23 0.28; C 0.68 -2.12 1.86; H 0.37 -2.31 2.91; H 1.48 -2.84 1.63; C 1.23 -0.71 1.68; H 2.31 -0.61 1.71; C 0.51 0.43 2.13; H 1.07 1.32 2.45; C 0.78 1.71 -0.39; O 1.29 2.75 -0.54; C 1.66 -0.63 -0.93; O 2.65 -1.02 -1.36; O -1.88 0.49 -3.74; H -1.71 1.45 -3.78; Si -2.00 -0.06 -2.20; O -3.41 -0.80 -1.85; H -4.07 -0.16 -1.53; O -0.87 -1.27 -2.06; H -0.23 -1.27 -2.78; Si -1.93 1.96 -0.93; O -1.69 2.99 0.36; H -0.79 3.30 0.49; O -1.46 2.85 -2.26; H -1.35 3.80 -2.13; O -3.59 1.83 -0.77; H -4.01 2.56 -0.30"}], "lowest_complexes_found": [{"what": "the reactants' complex", "enthalpy_over_the_free_reactants_at_298_K_kJ_mol": {"ωB97M-V": -109.0, "PW6B95-D3(BJ)": -110.1, "PBE0-D3(BJ)": -110.2, "r²SCAN-D4": -117.1, "range": "8.1 kJ/mol, 7% of their mean size", "signs": "agree"}, "entropy_at_298_K_J_mol_K": -201.3, "parting": ["Si–Si 2.33 Å, order 0.87"], "forming": ["Mo–Si 3.38 Å, order 0.04", "Mo–Si 4.12 Å, order 0.00"], "other_bonds_between_the_two": ["Mo–O 2.26 Å, order 0.23"], "charge_on_the_first_reactants_atoms_e": -0.03}]}], "rates": {"°C": [100, 200, 300, 400], "log10_rate_constant_cm3_per_molecule_and_s": {"ωB97M-V": [-15.3, -15.9, -16.3, -16.5], "PW6B95-D3(BJ)": [-13.9, -14.8, -15.3, -15.7], "PBE0-D3(BJ)": [-14.8, -15.5, -15.9, -16.2], "r²SCAN-D4": [-14.1, -14.9, -15.5, -15.8], "range": [1.4, 1.1, 1.0, 0.8]}, "ωB97M-V_log10_chance_per_collision": [-5.7, -6.3, -6.7, -7.0], "ωB97M-V_limited_at_300_°C_by": "a saddle", "ωB97M-V_tunnelling_factor_at_the_highest_saddle": [1.0, 1.0, 1.0, 1.0]}, "doubts": ["Some of these results are doubtful; see the notes after them."], "notes_on_the_results": {"doubts": ["The highest saddle is also held by another of the model's groups (Mo–O 2.57 Å, order 0.20). Unless that is a neighbouring group of the site itself, a surface may not offer it, so the saddle may lie too low.", "Its highest saddle lies below the free reactants in electronic energy, where transition-state theory overstates the rate. No barrier was sought on the way into the complex before it."]}, "run_times": ["search over shapes, conformers and spins, with the learned potential OrbMol-v2, 2 runs (14 to 20 atoms): 56 to 135 s each on 4 vCPUs (AMD EPYC, Intel Xeon).", "ωB97X-D3(BJ) relaxations and vibrations, and single points in four functionals, in PySCF, 2 runs (14 to 20 atoms): 511 to 4,567 s each on 8 vCPUs (AMD EPYC).", "search over shapes, conformers and spins, with the learned potential OrbMol-v2 (34 atoms): 248 s on 16 vCPUs (Intel Xeon).", "ωB97X-D3(BJ) relaxations and vibrations, and single points in four functionals, in PySCF, 2 runs (34 atoms): 12,564 to 14,759 s each on 32 vCPUs (AMD EPYC).", "search for a reaction's path, with the learned potential OrbMol-v2 (34 atoms): 5,466 s on 16 vCPUs (AMD EPYC).", "ωB97X-D3(BJ) saddle search and vibrations, and single points in four functionals, in PySCF (34 atoms): 21,533 s on 32 vCPUs (AMD EPYC).", "ωB97X-D3(BJ) relaxation of a complex, its vibrations, and single points in four functionals, in PySCF (34 atoms): 13,573 s on 32 vCPUs (AMD EPYC)."]}